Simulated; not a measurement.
{"reaction": "TaCl5 + (CH3)2NNH2 → Ta(CH3N(CH3)NH)Cl4 + HCl", "what": "Protolysis in the gas: the CH3N(CH3)NH of (CH3)2NNH2 takes the place of Cl on Ta, and that leaves with its H.", "about": "One reaction of two uncharged molecules in the gas. The first is a precursor for atomic layer or chemical vapour deposition, a fragment of one or the product of its earlier exchanges, and the other a co-reactant, etchant, by-product or radical that it may meet. Such reactions run where doses overlap, and are only analogues of those on a surface. The reaction was listed by rule, so the same pair may react faster in another way, and its molecules may never have been made. Each is taken as a monomer, though some, such as BH3 and many of Al's, dimerise. Formulas show which atoms are joined, and no multiple bonds.", "method": {"program": "PySCF 2.15.1, in Gaussian basis sets with density fitting. Elements beyond Kr have scalar-relativistic core potentials, and lighter ones no relativity.", "search": "The learned potential OrbMol-v2 searched each molecule's shapes, conformers and spins. It sought the path from random guesses with the bonds half made, and by drawing the free molecules together, and followed each saddle down on both sides. Isomers of one complex are taken to interconvert freely.", "structures": "The lowest few forms of each molecule and the lowest path's saddles were relaxed in ωB97X-D3(BJ), in def2-TZVP with def2-SVP on C and H. So were that path's intermediates, and the reactants' complex and the deepest one where the potential binds them by over 34 kJ/mol, in one whole spin. That functional also gave the harmonic vibrations (by finite differences), the dipoles, the Mayer bond orders and the Hirshfeld charges, whose free atoms are spherical, spin-restricted Hartree–Fock ones.", "energies": "Single points on those structures in def2-TZVPD, with no counterpoise correction. ωB97M-V is the main method, and each molecule has the spin that is lowest in it. Open shells are unrestricted, and so is a singlet saddle, pair's complex or molecule with a partly filled d shell, where ωB97X-D3(BJ) finds that lower. Those states were tested for stability only in that functional, from which the others start. The d⁰ molecules of Cr, Ru and Os were tested too, unless a doubt says otherwise, but are taken as open shells only where all four functionals prefer that by 8 kJ/mol or more, since exact exchange favours it. Other singlet molecules are restricted and untested. r²SCAN has no exact exchange, and usually puts barriers too low. Spin–orbit coupling is left out, but for the levels of free O, OH and halogen atoms, which are from separate first-order PBE0 runs in our DFT code.", "CCSD(T)": "On restricted Hartree–Fock orbitals with a frozen core, in def2-TZVPP, plus MP2's change on going to def2-QZVPP. It isn't extrapolated to a complete basis. Transition metals' outer s and p shells, and the d shells of Ga to Br and In to I, are correlated in these valence bases with no counterpoise correction, which overbinds their saddles and complexes (by up to 26 kJ/mol, or 39%, in a few tests in MP2).", "thermal_terms": "Ideal gases at 1 bar, of rigid rotors with unscaled harmonic vibrations, each in one conformer. The entropy of modes under about 100 cm⁻¹ is damped by Grimme's formula. All the methods share these terms.", "rates": "Transition-state theory from the free reactants over each saddle, with Eckart's tunnelling. That is in series with their meeting, as hard spheres 5 Å across, and with the products' parting, by detailed balance with such a meeting (or for a single product, with its falling apart at kT/h). They're forward rates, in the limit of high pressure, with any complex in a steady state. An error of 10 kJ/mol changes one eightfold at 300 °C. The shared entropies' error can be tenfold too, and isn't in the spread."}, "known_errors": ["Against measurements on small molecules, ωB97M-V missed three of our five marks. Its reaction enthalpies are off by 7 kJ/mol on average (8%) in 27 cases with no transition metal, which passed, and by 20 (24%) in 14 with one, which missed. Its 16 rates of abstraction are off threefold on average, which passed. Its 12 other rates are off twentyfold, and their changes between like cases by 106%, which missed. The worst are its only two of transition metals: Ti(NMe2)4 with NH3 is ten million times too slow, for no known reason, and Fe(CO)4 with H2, which changes spin, 20,000 times too fast. Its 20 activation energies are off by 7 kJ/mol (42%), which missed. In that order CCSD(T), which lacks that Ti case, is off by 6%, 16%, elevenfold, eightfold and 21%. Four more cases have no calculated rate. Nearly all the rates are of silanes and germanes, and none is of Mo, W, Ru, Rh or Ir, nor of an exchange between centres, a silylation, an addition to an oxo or a transfer of O.", "In 47 random cases with a rate, most of them small, a separate search from other random starts gave one over ten times higher in 1 (2%), by 300,000 times, and over ten times lower in 2.", "DFT refines only the potential's lowest saddle for a stage, unless that fails. "], "molecules": {"TaCl5": {"spin": "singlet", "reacting_bonds": ["Ta–Cl 2.27 Å, order 1.22"], "charges_e": ["Ta +0.61"], "dipole_D": 0.0, "symmetry_number": 6}, "(CH3)2NNH2": {"spin": "singlet", "reacting_bonds": ["H–N 1.01 Å, order 0.99"], "dipole_D": 1.7, "symmetry_number": 1}, "Ta(CH3N(CH3)NH)Cl4": {"spin": "singlet", "reacting_bonds": ["Ta–N 1.93 Å, order 1.17; summed over that group's 2 donor atoms, 1.64"], "charges_e": ["Ta +0.61"], "dipole_D": 7.18, "symmetry_number": 1}, "HCl": {"spin": "singlet", "reacting_bonds": ["H–Cl 1.28 Å, order 0.99"], "dipole_D": 1.26, "symmetry_number": 1}}, "reaction_enthalpy_at_298_K_kJ_mol": {"ωB97M-V": -33.3, "PW6B95-D3(BJ)": -26.6, "PBE0-D3(BJ)": -25.9, "r²SCAN-D4": -19.5, "CCSD(T)": -41.6, "range": "22.1 kJ/mol, 75% of their mean size", "signs": "agree"}, "of_which_zero_point_kJ_mol": -12.2, "reaction_entropy_at_298_K_J_mol_K": -23.3, "ωB97M-V_reaction_free_energy_at_1_bar_kJ_mol": {"100 °C": -24.4, "200 °C": -22.0, "300 °C": -19.8, "400 °C": -17.7}, "paths": [{"whole_spin": "singlet", "tries": 128, "path": "The lowest found. A lower one may exist.", "stages": [{"saddle_between": "the reactants' complex and the products' complex, by descents on the potential, whose saddle is like this one", "imaginary_mode_cm-1": "803i", "enthalpy_over_the_free_reactants_at_298_K_kJ_mol": {"ωB97M-V": -9.1, "PW6B95-D3(BJ)": -8.3, "PBE0-D3(BJ)": -13.7, "r²SCAN-D4": -14.5, "range": "6.2 kJ/mol, 54% of their mean size", "signs": "agree"}, "of_which_zero_point_kJ_mol": -8.0, "entropy_at_298_K_J_mol_K": -186.7, "parting": ["Ta–Cl 2.74 Å, order 0.46", "H–N 1.39 Å, order 0.26"], "forming": ["Ta–N 2.11 Å, order 0.78; summed over that group's 2 donor atoms, 1.22", "H–Cl 1.46 Å, order 0.63"], "charge_on_the_first_reactants_atoms_e": -0.28, "structure_Å": "Ta 0.00 0.00 0.00; Cl -2.17 0.11 -1.66; Cl -0.58 -2.26 -0.02; Cl 0.30 2.32 -0.26; Cl -1.59 0.40 1.63; Cl 1.70 -0.17 1.54; C 1.82 -2.02 -2.03; H 0.86 -2.54 -2.14; H 2.44 -2.58 -1.31; H 2.33 -1.96 -3.00; N 1.59 -0.67 -1.50; C 2.82 0.13 -1.52; H 3.20 0.21 -2.55; H 2.63 1.13 -1.10; H 3.56 -0.37 -0.89; N 0.47 -0.02 -2.06; H -0.88 -0.27 -2.24; H 0.71 0.86 -2.51"}], "lowest_complexes_found": [{"what": "the reactants' complex", "enthalpy_over_the_free_reactants_at_298_K_kJ_mol": {"ωB97M-V": -115.9, "PW6B95-D3(BJ)": -110.6, "PBE0-D3(BJ)": -110.6, "r²SCAN-D4": -108.8, "range": "7.1 kJ/mol, 6% of their mean size", "signs": "agree"}, "entropy_at_298_K_J_mol_K": -172.9, "parting": ["Ta–Cl 2.33 Å, order 1.11", "H–N 1.02 Å, order 0.95"], "forming": ["Ta–N 2.35 Å, order 0.43", "H–Cl 2.64 Å, order 0.00"], "charge_on_the_first_reactants_atoms_e": -0.24}]}], "rates": {"°C": [100, 200, 300, 400], "log10_rate_constant_cm3_per_molecule_and_s": {"ωB97M-V": [-14.9, -15.0, -15.0, -14.9], "PW6B95-D3(BJ)": [-15.0, -15.0, -15.0, -15.0], "PBE0-D3(BJ)": [-14.3, -14.5, -14.5, -14.6], "r²SCAN-D4": [-14.1, -14.4, -14.5, -14.5], "range": [0.9, 0.6, 0.5, 0.5]}, "ωB97M-V_log10_chance_per_collision": [-5.4, -5.5, -5.5, -5.5], "ωB97M-V_limited_at_300_°C_by": "a saddle", "ωB97M-V_tunnelling_factor_at_the_highest_saddle": [1.0, 1.0, 1.0, 1.0]}, "run_times": ["search over shapes, conformers and spins, with the learned potential OrbMol-v2, 4 runs (2 to 16 atoms): 10 to 60 s each on 4 vCPUs (AMD EPYC, Intel Xeon).", "ωB97X-D3(BJ) relaxations and vibrations, and single points in four functionals, in PySCF (6 atoms): 623 s on 8 vCPUs (AMD EPYC).", "ωB97X-D3(BJ) relaxations and vibrations, and single points in four functionals, in PySCF, 2 runs (2 to 12 atoms): 8 to 291 s each on 4 vCPUs (AMD EPYC).", "ωB97X-D3(BJ) relaxations and vibrations, and single points in four functionals, in PySCF (16 atoms): 1,787 s on 16 vCPUs (AMD EPYC).", "search for a reaction's path, with the learned potential OrbMol-v2, 2 runs (18 atoms): 558 to 593 s each on 16 vCPUs (AMD EPYC).", "ωB97X-D3(BJ) saddle search and vibrations, and single points in four functionals, in PySCF (18 atoms): 1,678 s on 16 vCPUs (AMD EPYC).", "ωB97X-D3(BJ) relaxation of a complex, its vibrations, and single points in four functionals, in PySCF (18 atoms): 1,627 s on 16 vCPUs (Intel Xeon).", "CCSD(T) in a triple-zeta basis, and MP2 in that and a quadruple-zeta one, in PySCF (6 atoms): 460 s on 16 vCPUs (AMD EPYC).", "CCSD(T) in a triple-zeta basis, and MP2 in that and a quadruple-zeta one, in PySCF (12 atoms): 357 s on 8 vCPUs (AMD EPYC).", "CCSD(T) in a triple-zeta basis, and MP2 in that and a quadruple-zeta one, in PySCF (16 atoms): 6,502 s on 32 vCPUs (AMD EPYC).", "CCSD(T) in a triple-zeta basis, and MP2 in that and a quadruple-zeta one, in PySCF (2 atoms): 4 s on 4 vCPUs (AMD EPYC)."]}